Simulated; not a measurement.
{"material": "P6₃/mmc SrCuAs(10-10) on F-43m SiGe(110)", "family": "junctions of semiconductors and insulators", "design": {"substrate": "SiGe", "film": "SrCuAs", "fit": 1}, "method": "One abrupt interface between two stoichiometric slabs in vacuum, at 0 K, with the film strained to the substrate. Indices are on the axes of each space group's standard setting. Each crystal was relaxed beforehand in r²SCAN+rVV10 in VASP. The learned potential PET-MAD ranked its faces and endings, and with D3 chose the arrangement, and but for magnetic metals and some other magnets set the film's thinning and inner displacements and each slab's far face, which DFT holds as they are. r²SCAN+rVV10 in our DFT code (PAW, 480 eV, dipole correction) relaxed up to 6 Å on each side of the interface, and the same atoms of each slab alone, for up to three pairs of endings. The values are those of the pair with the highest work of separation less the cost of its two cuts, which is the potential's less what the bare slabs gain in DFT. Band edges are those of the unstrained bulk crystals in HSE06, plus any spin–orbit shift from r²SCAN in VASP, lined up by the atoms' potentials in each slab's middle, and followed to the interface along any field there.", "check_against_measurements": {"summary": "The valence offsets were compared with published measurements on 103 pairs, whatever face was measured, and the conduction offsets on 40, many of them derived from measured gaps. They were 0.91 and 0.93 eV off (root mean square). Half of the valence offsets were within 0.38 eV, but 19 missed by over 1 eV, and the worst by 3.9 eV. Sorted afterwards, those with a face that is said to be made neutral by a partly filled plane, or with a warning of a field, did no better than predicting no change, and those with a gap of over 6 eV were about 1.2 eV off. The work and the dipole are unchecked. About a fifth of the library was added after this comparison: most of its magnets, ordered alloys and semimetals, every crystal of over 24 atoms, and those with Pr, Nd or a noble gas.", "properties": {"valence offset": {"bar": "missed, with a mean error in a change of 0.92 eV, against a bar of 0.35 and 1.76 for predicting no change", "least_change_taken_as_resolved": "0.95 eV"}, "conduction offset": {"bar": "missed, with a mean error in a change of 0.70 eV, against a bar of 0.35 and 1.42 for predicting no change", "least_change_taken_as_resolved": "0.95 eV"}}}, "known_limit": "Our DFT code often warns that a k-mesh, which is shifted off Γ, lacks the crystal's symmetry. For 107 bulk crystals with that warning, the HSE06 gaps were within 0.1 eV of VASP's. Its effect on the slabs is untested.", "warnings": ["Nothing tests how far the two crystals would react in time, or whether this interface could be grown. Other faces, endings or oxygen contents can give very different values."], "caution": "Some of these results are doubtful; see the notes after them.", "substrate": {"formula": "SiGe", "space_group": "F-43m", "lattice_lengths_A": [5.53, 5.53, 5.53], "face": "(110)", "cells_in_the_ending": 1, "outer_planes_before_relaxing": "SiGe, SiGe at 2.0 Å", "on_the_relaxed_bare_face": "each element's outermost atom lies at a depth of 0.0 Å for Ge and 0.8 Å for Si", "hse06_gap_eV": 1.01, "r2scan_rvv10_gap_without_spin_orbit_coupling_eV": 0.72, "spin_orbit_coupling_included": true, "bare_ionisation_energy_eV": 5.14, "bare_electron_affinity_eV": 4.13}, "film": {"formula": "SrCuAs", "space_group": "P6_3/mmc", "lattice_lengths_A": [4.242, 4.242, 8.512], "face": "(10-10)", "cells_in_the_ending": 1, "outer_planes_before_relaxing": "Cu, As at 1.2 Å, Sr₂ at 2.4 Å", "on_the_relaxed_bare_face": "each element's outermost atom lies at a depth of 0.0 Å for Cu, 0.8 Å for As and 2.1 Å for Sr", "note": "The lattice lengths are the unstrained crystal's, and the bare levels the strained film's.", "hse06_gap_eV": 0.52, "r2scan_rvv10_gap_without_spin_orbit_coupling_eV": 0.11, "spin_orbit_coupling_included": true, "bare_ionisation_energy_eV": 3.49, "bare_electron_affinity_eV": 2.97}, "fit": "3 cells of SrCuAs(10-10) on 5 of SiGe(110), with [1-21-3] along [1-11], in 108.1 Å² and 238 atoms; the film is strained by +3.0% and −3.1% in the plane and +0.2% along its normal", "values": {"valence_offset_eV": 0.46, "conduction_offset_eV": -0.03, "work_of_separation_J_per_m2": 1.28, "shortest_distance_across_A": 2.29, "interface_dipole_eV": -1.19, "alignment": "between types I and II, as the two conduction edges are nearly level"}, "standard_errors": {}, "definitions": {"valence_offset_eV": "The film's valence edge less the substrate's.", "conduction_offset_eV": "The film's conduction edge less the substrate's.", "work_of_separation_J_per_m2": "The energy to part the interface into two relaxed slabs, with the film still strained.", "shortest_distance_across_A": "The shortest distance between an atom of the substrate and one of the film.", "interface_dipole_eV": "How far joining raises the film's levels against the substrate's, from where a common vacuum level puts them."}, "search": ["the learned potential PET-MAD, with D3's dispersion, relaxed 32 placings, and has a work of separation of 1.35 J/m² for this one", "SiGe ends, before relaxing and in one cell of its face, in SiGe, SiGe at 2.0 Å", "SrCuAs ends, before relaxing and in one cell of its face, in Cu, As at 1.2 Å, Sr₂ at 2.4 Å", "the far face of SiGe, away from the interface, is capped with hydrogen, which the count of atoms includes"], "other_endings": [], "bonding": "shortest distance across 2.29 Å (Cu–Si, the film's atom first); contacts within 1.17 times their covalent radii and 0.7 Å of both atoms' shortest: Cu–Si 4.6 per nm² at 2.29–2.81 Å, Cu–Ge 5.5 per nm² at 2.31–2.91 Å, As–Si 1.8 per nm² at 2.45 Å, As–Ge 0.9 per nm² at 2.75 Å, Sr–Ge 2.8 per nm² at 3.05–3.53 Å, Sr–Si 2.8 per nm² at 3.13–3.40 Å", "structure": {"cell_A": [[-7.821, 5.53, 0.0], [-3.911, -11.061, 0.0], [0.0, 0.0, 60.48]], "symbols": "Ge Si Ge Si Ge Si Ge Si Ge Si Ge Si Ge Si Ge Si Ge Si Ge Si Ge Si Ge Si H H Ge Si Ge Si Ge Si Ge Si Ge Si Ge Si Ge Si Ge Si Ge Si Ge Si Ge Si Ge Si H H Ge Si Ge Si Ge Si Ge Si Ge Si Ge Si Ge Si Ge Si Ge Si Ge Si Ge Si Ge Si H H Ge Si Ge Si Ge Si Ge Si Ge Si Ge Si Ge Si Ge Si Ge Si Ge Si Ge Si Ge Si H H Ge Si Ge Si Ge Si Ge Si Ge Si Ge Si Ge Si Ge Si Ge Si Ge Si Ge Si Ge Si H H Cu As Sr Sr Cu As Cu As Sr Sr Cu As Cu As Sr Sr Cu As Cu As Sr Sr Cu As Cu As Sr Sr Cu As Cu As Sr Sr As Cu Cu As Sr Sr Cu As Cu As Sr Sr Cu As Cu As Sr Sr Cu As Cu As Sr Sr Cu As Cu As Sr Sr Cu As Cu As Sr Sr As Cu Cu As Sr Sr Cu As Cu As Sr Sr Cu As Cu As Sr Sr Cu As Cu As Sr Sr Cu As Cu As Sr Sr Cu As Cu As Sr Sr As Cu", "substrate_atoms": 130, "positions_from_the_learned_potential_A": [[-5.86, -2.78, 8.38], [-3.9, -4.13, 8.37], [-7.81, -5.53, 10.3], [-5.86, -1.38, 10.3], [-5.86, -2.76, 12.26], [-7.82, -4.15, 12.25], [-7.82, -5.53, 14.21], [-5.87, -1.38, 14.21], [-5.87, -2.77, 16.17], [-7.82, -4.15, 16.17], [-7.82, -0.0, 18.12], [-5.87, -1.38, 18.12], [-5.87, -2.77, 20.08], [-7.82, -4.15, 20.08], [-7.82, -5.53, 22.03], [-5.87, -1.38, 22.03], [-5.87, -2.77, 23.99], [-7.82, -4.15, 23.99], [-7.8, -5.56, 25.92], [-5.86, -1.37, 25.94], [-5.86, -2.67, 27.95], [-7.77, -4.12, 27.79], [-7.86, -5.1, 29.9], [-5.76, -1.56, 30.14], [-5.86, -1.89, 7.13], [-3.9, -5.01, 7.16], [-5.86, 2.75, 8.38], [-3.9, 1.4, 8.37], [-7.81, 0.0, 10.3], [-9.77, -6.91, 10.3], [-5.86, 2.77, 12.26], [-7.82, 1.38, 12.25], [-7.82, -0.0, 14.21], [-5.87, 4.15, 14.21], [-5.87, 2.77, 16.17], [-7.82, 1.38, 16.17], [-7.82, 5.53, 18.12], [-5.87, 4.15, 18.12], [-5.87, 2.77, 20.08], [-7.82, 1.38, 20.08], [-7.82, -0.0, 22.03], [-5.87, 4.15, 22.03], [-5.87, 2.77, 23.99], [-7.82, 1.38, 23.99], [-7.81, 0.02, 25.96], [-5.88, 4.15, 25.96], [-5.86, 2.79, 27.96], [-7.81, 1.39, 27.96], [-7.81, -0.23, 29.77], [-9.73, -6.65, 29.87], [-5.86, 3.64, 7.13], [-3.9, 0.52, 7.16], [-1.95, -2.78, 8.38], [-7.81, 1.4, 8.37], [-3.9, -5.53, 10.3], [-1.95, -1.38, 10.3], [-1.95, -2.76, 12.26], [-3.91, -4.15, 12.25], [-3.91, -5.53, 14.21], [-1.96, -1.38, 14.21], [-1.96, -2.77, 16.17], [-3.91, -4.15, 16.17], [-3.91, -0.0, 18.12], [-1.96, -1.38, 18.12], [-1.96, -2.77, 20.08], [-3.91, -4.15, 20.08], [-3.91, -5.53, 22.03], [-1.96, -1.38, 22.03], [-1.96, -2.77, 23.99], [-3.91, -4.15, 23.99], [-3.93, -5.51, 25.93], [-1.94, -1.42, 25.97], [-1.92, -2.73, 27.98], [-3.91, -4.04, 27.84], [-3.95, -5.96, 29.21], [-1.89, -1.4, 29.98], [-1.95, -1.89, 7.13], [-7.81, 0.52, 7.16], [-5.86, -8.31, 8.38], [-3.9, -9.66, 8.37], [-3.9, 0.0, 10.3], [-5.86, -6.91, 10.3], [-5.86, -8.29, 12.26], [-3.91, 1.38, 12.25], [-3.91, -0.0, 14.21], [-5.87, -6.91, 14.21], [-5.87, -8.3, 16.17], [-3.91, 1.38, 16.17], [-7.82, -5.53, 18.12], [-5.87, -6.91, 18.12], [-5.87, -8.3, 20.08], [-3.91, 1.38, 20.08], [-3.91, -0.0, 22.03], [-5.87, -6.91, 22.03], [-5.87, -8.3, 23.99], [-3.91, 1.38, 23.99], [-3.9, -0.03, 25.9], [-5.86, -6.95, 25.99], [-5.89, -8.41, 27.95], [-3.97, 1.32, 27.88], [-3.85, -0.07, 29.84], [-6.07, -6.73, 29.97], [-5.86, -7.42, 7.13], [-3.9, -10.54, 7.16], [-9.77, -2.78, 8.38], [-7.81, -4.13, 8.37], [-11.72, -5.53, 10.3], [-9.77, -1.38, 10.3], [-9.77, -2.76, 12.26], [-3.91, -9.68, 12.25], [0.0, 0.0, 14.21], [-9.78, -1.38, 14.21], [-9.78, -2.77, 16.17], [-3.91, -9.68, 16.17], [-3.91, -5.53, 18.12], [-9.78, -1.38, 18.12], [-9.78, -2.77, 20.08], [-3.91, -9.68, 20.08], [0.0, 0.0, 22.03], [-9.78, -1.38, 22.03], [-9.78, -2.77, 23.99], [-3.91, -9.68, 23.99], [-0.02, -0.0, 25.96], [-9.79, -1.35, 25.91], [-9.77, -2.85, 27.75], [-3.9, -9.77, 27.98], [-3.97, -10.85, 30.14], [-9.76, -1.78, 29.84], [-9.77, -1.89, 7.13], [-7.81, -5.01, 7.16], [-2.74, -0.6, 53.35], [-0.78, 0.31, 52.54], [-7.62, -0.57, 51.25], [-1.77, -2.48, 51.25], [-4.7, -1.52, 50.09], [-2.74, -5.21, 50.1], [-8.61, 1.24, 48.85], [-2.74, -0.6, 48.87], [-5.67, 0.32, 47.63], [-7.63, 4.01, 47.63], [-2.74, -0.6, 46.4], [-8.61, 1.24, 46.4], [-6.65, 2.16, 45.18], [-0.79, 0.32, 45.18], [-7.63, -0.6, 43.95], [-1.76, -2.44, 43.95], [-4.7, -1.52, 42.72], [-2.74, -5.21, 42.72], [-8.61, 1.24, 41.49], [-2.74, -0.6, 41.5], [-5.67, 0.32, 40.27], [-7.63, 4.01, 40.27], [-2.74, -0.6, 39.04], [-8.61, 1.24, 39.04], [-6.65, 2.16, 37.81], [-0.79, 0.32, 37.82], [-7.61, -0.61, 36.61], [-1.78, -2.43, 36.56], [-4.69, -1.52, 35.35], [-2.74, -5.19, 35.34], [-8.57, 1.21, 34.22], [-2.76, -0.55, 34.15], [-5.71, 0.24, 32.83], [-7.72, 4.12, 32.85], [-8.56, 1.27, 31.83], [-6.84, 2.19, 30.41], [-6.65, -2.45, 53.35], [-4.69, -1.53, 52.54], [-3.71, -7.95, 51.25], [-5.68, -4.32, 51.25], [-8.61, -3.37, 50.09], [-6.65, -7.06, 50.1], [-4.7, -6.13, 48.85], [-6.65, -2.45, 48.87], [-9.58, -1.52, 47.63], [-3.72, -3.37, 47.63], [-6.65, -2.44, 46.4], [-4.7, -6.13, 46.4], [-2.74, -5.21, 45.18], [-4.7, -1.52, 45.18], [-3.72, -7.97, 43.95], [-5.68, -4.29, 43.95], [-8.61, -3.37, 42.72], [-6.65, -7.05, 42.72], [-4.7, -6.13, 41.49], [-6.65, -2.44, 41.5], [-9.58, -1.52, 40.27], [-3.72, -3.37, 40.27], [-6.65, -2.44, 39.04], [-4.7, -6.13, 39.04], [-2.74, -5.21, 37.81], [-4.7, -1.52, 37.82], [-3.71, -7.99, 36.6], [-5.67, -4.27, 36.6], [-8.59, -3.39, 35.41], [-6.66, -7.09, 35.31], [-4.69, -6.13, 34.29], [-6.65, -2.45, 34.22], [-9.51, -1.67, 33.01], [-3.84, -3.01, 32.55], [-4.7, -6.01, 31.92], [-2.61, -5.26, 30.97], [-10.56, -4.29, 53.35], [-8.6, -3.38, 52.54], [-3.71, 1.27, 51.25], [-9.59, -6.17, 51.25], [-0.79, 0.32, 50.09], [-6.65, 2.16, 50.1], [-4.7, 3.09, 48.85], [-10.56, -4.29, 48.87], [-5.67, -8.9, 47.63], [-7.63, -5.21, 47.63], [-10.56, -4.29, 46.4], [-4.7, 3.09, 46.4], [-6.65, -7.05, 45.18], [-8.61, -3.37, 45.18], [-3.72, 1.24, 43.95], [-9.59, -6.13, 43.95], [-0.79, 0.32, 42.72], [-6.65, 2.16, 42.72], [-4.7, 3.09, 41.49], [-10.56, -4.29, 41.5], [-5.67, -8.9, 40.27], [-7.63, -5.21, 40.27], [-10.56, -4.29, 39.04], [-4.7, 3.09, 39.04], [-6.65, -7.05, 37.81], [-8.61, -3.37, 37.82], [-3.72, 1.24, 36.57], [-9.61, -6.13, 36.6], [-0.81, 0.34, 35.36], [-6.65, 2.17, 35.35], [-4.74, 3.11, 34.16], [-10.55, -4.31, 34.21], [-5.53, -9.02, 32.69], [-7.62, -5.16, 32.95], [-4.93, 3.06, 31.74], [-3.3, 2.3, 30.13]], "relaxed_positions_A": [[-5.86, -2.78, 8.38], [-3.9, -4.13, 8.37], [-7.81, -5.53, 10.3], [-5.86, -1.38, 10.3], [-5.86, -2.76, 12.26], [-7.82, -4.15, 12.25], [-7.82, -5.53, 14.21], [-5.87, -1.38, 14.21], [-5.87, -2.77, 16.17], [-7.82, -4.15, 16.17], [-7.82, 0.0, 18.12], [-5.87, -1.38, 18.12], [-5.87, -2.77, 20.08], [-7.82, -4.15, 20.08], [-7.82, -5.53, 22.03], [-5.87, -1.38, 22.03], [-5.87, -2.77, 23.99], [-7.82, -4.15, 23.99], [-7.8, -5.56, 25.92], [-5.86, -1.38, 25.94], [-5.87, -2.64, 27.96], [-7.76, -4.09, 27.78], [-7.9, -5.08, 29.88], [-5.75, -1.54, 30.14], [-5.86, -1.89, 7.13], [-3.9, -5.01, 7.16], [-5.86, 2.75, 8.38], [-3.9, 1.4, 8.37], [-7.81, 0.0, 10.3], [-9.77, -6.91, 10.3], [-5.86, 2.77, 12.26], [-7.82, 1.38, 12.25], [-7.82, 0.0, 14.21], [-5.87, 4.15, 14.21], [-5.87, 2.77, 16.17], [-7.82, 1.38, 16.17], [-7.82, 5.53, 18.12], [-5.87, 4.15, 18.12], [-5.87, 2.77, 20.08], [-7.82, 1.38, 20.08], [-7.82, 0.0, 22.03], [-5.87, 4.15, 22.03], [-5.87, 2.77, 23.99], [-7.82, 1.38, 23.99], [-7.8, -0.01, 25.94], [-5.86, 4.14, 25.96], [-5.83, 2.77, 27.97], [-7.78, 1.36, 27.91], [-7.81, -0.2, 29.77], [-9.7, -6.66, 29.86], [-5.86, 3.64, 7.13], [-3.9, 0.52, 7.16], [-1.95, -2.78, 8.38], [-7.81, 1.4, 8.37], [-3.9, -5.53, 10.3], [-1.95, -1.38, 10.3], [-1.95, -2.76, 12.26], [-3.91, -4.15, 12.25], [-3.91, -5.53, 14.21], [-1.96, -1.38, 14.21], [-1.96, -2.77, 16.17], [-3.91, -4.15, 16.17], [-3.91, 0.0, 18.12], [-1.96, -1.38, 18.12], [-1.96, -2.77, 20.08], [-3.91, -4.15, 20.08], [-3.91, -5.53, 22.03], [-1.96, -1.38, 22.03], [-1.96, -2.77, 23.99], [-3.91, -4.15, 23.99], [-3.93, -5.52, 25.93], [-1.94, -1.4, 25.95], [-1.89, -2.79, 27.92], [-3.92, -4.04, 27.84], [-3.95, -5.99, 29.18], [-1.82, -1.32, 29.77], [-1.95, -1.89, 7.13], [-7.81, 0.52, 7.16], [-5.86, -8.31, 8.38], [-3.9, -9.66, 8.37], [-3.9, 0.0, 10.3], [-5.86, -6.91, 10.3], [-5.86, -8.29, 12.26], [-3.91, 1.38, 12.25], [-3.91, 0.0, 14.21], [-5.87, -6.91, 14.21], [-5.87, -8.3, 16.17], [-3.91, 1.38, 16.17], [-7.82, -5.53, 18.12], [-5.87, -6.91, 18.12], [-5.87, -8.3, 20.08], [-3.91, 1.38, 20.08], [-3.91, 0.0, 22.03], [-5.87, -6.91, 22.03], [-5.87, -8.3, 23.99], [-3.91, 1.38, 23.99], [-3.9, -0.02, 25.92], [-5.87, -6.95, 26.0], [-5.89, -8.46, 27.94], [-3.95, 1.22, 27.95], [-3.78, -0.02, 30.07], [-6.08, -6.67, 29.99], [-5.86, -7.42, 7.13], [-3.9, -10.54, 7.16], [-9.77, -2.78, 8.38], [-7.81, -4.13, 8.37], [-11.72, -5.53, 10.3], [-9.77, -1.38, 10.3], [-9.77, -2.76, 12.26], [-3.91, -9.68, 12.25], [0.0, 0.0, 14.21], [-9.78, -1.38, 14.21], [-9.78, -2.77, 16.17], [-3.91, -9.68, 16.17], [-3.91, -5.53, 18.12], [-9.78, -1.38, 18.12], [-9.78, -2.77, 20.08], [-3.91, -9.68, 20.08], [0.0, 0.0, 22.03], [-9.78, -1.38, 22.03], [-9.78, -2.77, 23.99], [-3.91, -9.68, 23.99], [-0.0, -0.01, 25.96], [-9.79, -1.36, 25.91], [-9.76, -2.82, 27.77], [-3.89, -9.77, 27.98], [-3.92, -10.83, 30.16], [-9.73, -1.76, 29.88], [-9.77, -1.89, 7.13], [-7.81, -5.01, 7.16], [-2.76, -0.56, 53.36], [-0.8, 0.35, 52.55], [-7.64, -0.53, 51.25], [-1.79, -2.44, 51.25], [-4.72, -1.48, 50.09], [-2.76, -5.17, 50.11], [-8.63, 1.28, 48.85], [-2.76, -0.56, 48.87], [-5.69, 0.36, 47.63], [-7.65, 4.05, 47.63], [-2.76, -0.56, 46.41], [-8.63, 1.28, 46.4], [-6.67, 2.21, 45.18], [-0.81, 0.36, 45.18], [-7.65, -0.56, 43.95], [-1.79, -2.4, 43.95], [-4.72, -1.48, 42.73], [-2.76, -5.17, 42.72], [-8.63, 1.28, 41.5], [-2.76, -0.56, 41.5], [-5.69, 0.36, 40.27], [-7.65, 4.05, 40.27], [-2.76, -0.56, 39.04], [-8.63, 1.28, 39.04], [-6.67, 2.21, 37.82], [-0.81, 0.36, 37.82], [-7.63, -0.56, 36.6], [-1.8, -2.38, 36.57], [-4.71, -1.48, 35.36], [-2.76, -5.14, 35.33], [-8.6, 1.28, 34.22], [-2.77, -0.53, 34.16], [-5.73, 0.27, 32.8], [-7.69, 4.18, 32.89], [-8.66, 1.44, 31.81], [-6.85, 2.21, 30.42], [-6.67, -2.41, 53.36], [-4.71, -1.49, 52.55], [-3.73, -7.9, 51.25], [-5.7, -4.28, 51.25], [-8.63, -3.33, 50.09], [-6.67, -7.01, 50.11], [-4.72, -6.09, 48.85], [-6.67, -2.4, 48.87], [-9.61, -1.48, 47.63], [-3.74, -3.32, 47.63], [-6.67, -2.4, 46.41], [-4.72, -6.09, 46.4], [-2.76, -5.17, 45.18], [-4.72, -1.48, 45.18], [-3.74, -7.93, 43.95], [-5.7, -4.25, 43.95], [-8.63, -3.32, 42.73], [-6.67, -7.01, 42.72], [-4.72, -6.09, 41.5], [-6.67, -2.4, 41.5], [-9.61, -1.48, 40.27], [-3.74, -3.32, 40.27], [-6.67, -2.4, 39.04], [-4.72, -6.09, 39.04], [-2.76, -5.17, 37.82], [-4.72, -1.48, 37.82], [-3.73, -7.95, 36.59], [-5.7, -4.23, 36.58], [-8.62, -3.34, 35.42], [-6.68, -7.05, 35.32], [-4.71, -6.1, 34.27], [-6.69, -2.39, 34.22], [-9.55, -1.62, 33.0], [-3.91, -3.0, 32.59], [-4.71, -5.98, 31.91], [-2.62, -5.21, 30.91], [-10.58, -4.25, 53.36], [-8.62, -3.34, 52.55], [-3.73, 1.31, 51.25], [-9.61, -6.12, 51.25], [-0.81, 0.36, 50.09], [-6.67, 2.2, 50.11], [-4.72, 3.13, 48.85], [-10.59, -4.25, 48.87], [-5.69, -8.85, 47.63], [-7.65, -5.17, 47.63], [-10.58, -4.25, 46.41], [-4.72, 3.13, 46.4], [-6.67, -7.01, 45.18], [-8.63, -3.32, 45.18], [-3.74, 1.28, 43.95], [-9.61, -6.09, 43.95], [-0.81, 0.36, 42.73], [-6.67, 2.21, 42.72], [-4.72, 3.13, 41.5], [-10.58, -4.25, 41.5], [-5.69, -8.85, 40.27], [-7.65, -5.17, 40.27], [-10.58, -4.25, 39.04], [-4.72, 3.13, 39.04], [-6.67, -7.01, 37.82], [-8.63, -3.32, 37.82], [-3.74, 1.27, 36.56], [-9.62, -6.08, 36.6], [-0.82, 0.38, 35.37], [-6.67, 2.21, 35.36], [-4.76, 3.16, 34.17], [-10.57, -4.26, 34.22], [-5.57, -9.01, 32.69], [-7.66, -5.09, 32.93], [-4.93, 3.08, 31.74], [-3.25, 2.38, 30.13]], "largest_force_eV_per_A": 0.042}, "notes_on_the_results": {"warnings": ["Alone, the slab of SiGe has states deep in its gap, as a face that isn't fully reconstructed does. Its bare levels, the dipole and the work may therefore be far from a real surface's, and so may the line-up where the crystals hardly bond.", "The joined cell has rearranged, moving an atom of Cu in SrCuAs by 1.8 Å, and another search could end elsewhere.", "The crystals have begun to react or mix, and the values include that. These atoms have lost at least half of their shortest bonds to their own crystal, and are bonded to the other: 1 Cu of SrCuAs (from As to Si)."]}, "run_times": ["structure search with the learned potential PET-MAD and D3 (238 atoms): 506 s on 16 vCPUs (Intel Xeon).", "r²SCAN+rVV10 potentials and edges of a bulk crystal in our DFT code, 2 runs (2 to 6 atoms): 3 to 8 s each on 16 vCPUs (AMD EPYC).", "HSE06 band edges of a bulk crystal in our DFT code, 2 runs (2 to 6 atoms): 4 to 10 s each on 16 vCPUs (AMD EPYC).", "r²SCAN+rVV10 relaxation of a slab in our DFT code, 3 runs (108 to 238 atoms): 200 to 2,165 s each on 16 vCPUs (Intel Xeon).", "r²SCAN+rVV10 single point of a slab in our DFT code, 3 runs (108 to 238 atoms): 95 to 707 s each on 16 vCPUs (Intel Xeon)."]}